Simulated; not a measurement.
{"material": "Pnma LaGaO₃(001) on P-4m2 Si₃Ge(112) [diamond structure (110)]", "family": "junctions of semiconductors and insulators", "design": {"substrate": "Si3Ge", "film": "LaGaO3", "fit": 1}, "method": "One abrupt interface between two stoichiometric slabs in vacuum, at 0 K, with the film strained to the substrate. Indices are on the axes of each space group's standard setting. Each crystal was relaxed beforehand in r²SCAN+rVV10 in VASP. The learned potential PET-MAD ranked its faces and endings, and with D3 chose the arrangement, and but for magnetic metals and some other magnets set the film's thinning and inner displacements and each slab's far face, which DFT holds as they are. r²SCAN+rVV10 in our DFT code (PAW, 480 eV, dipole correction) relaxed up to 6 Å on each side of the interface, and the same atoms of each slab alone, for up to three pairs of endings. The values are those of the pair with the highest work of separation less the cost of its two cuts, which is the potential's less what the bare slabs gain in DFT. Band edges are those of the unstrained bulk crystals in HSE06, plus any spin–orbit shift from r²SCAN in VASP, lined up by the atoms' potentials in each slab's middle, and followed to the interface along any field there.", "check_against_measurements": {"summary": "The valence offsets were compared with published measurements on 103 pairs, whatever face was measured, and the conduction offsets on 40, many of them derived from measured gaps. They were 0.91 and 0.93 eV off (root mean square). Half of the valence offsets were within 0.38 eV, but 19 missed by over 1 eV, and the worst by 3.9 eV. Sorted afterwards, those with a face that is said to be made neutral by a partly filled plane, or with a warning of a field, did no better than predicting no change, and those with a gap of over 6 eV were about 1.2 eV off. The work and the dipole are unchecked. About a fifth of the library was added after this comparison: most of its magnets, ordered alloys and semimetals, every crystal of over 24 atoms, and those with Pr, Nd or a noble gas.", "properties": {"valence offset": {"bar": "missed, with a mean error in a change of 0.92 eV, against a bar of 0.35 and 1.76 for predicting no change", "least_change_taken_as_resolved": "0.95 eV"}, "conduction offset": {"bar": "missed, with a mean error in a change of 0.70 eV, against a bar of 0.35 and 1.42 for predicting no change", "least_change_taken_as_resolved": "0.95 eV"}}}, "warnings": ["Si₃Ge is a small ordered cell, which stands for a crystal whose mixed atoms are usually disordered. Its gap and band edges may differ from a random one's by a few tenths of an eV.", "Nothing tests how far the two crystals would react in time, or whether this interface could be grown. Other faces, endings or oxygen contents can give very different values."], "caution": "Some of these results are doubtful; see the notes after them.", "substrate": {"formula": "Si3Ge", "space_group": "P-4m2", "lattice_lengths_A": [3.868, 3.868, 5.496], "face": "(112)", "cells_in_the_ending": 1, "outer_planes_before_relaxing": "Si₃Ge, Si₃Ge at 2.0 Å", "on_the_relaxed_bare_face": "each element's outermost atom lies at a depth of 0.0 Å for Ge and 0.3 Å for Si", "hse06_gap_eV": 0.82, "r2scan_rvv10_gap_without_spin_orbit_coupling_eV": 0.47, "spin_orbit_coupling_included": true, "bare_ionisation_energy_eV": 5.23, "bare_electron_affinity_eV": 4.41}, "film": {"formula": "LaGaO3", "space_group": "Pnma", "lattice_lengths_A": [5.491, 7.771, 5.51], "face": "(001)", "cells_in_the_ending": 1, "outer_planes_before_relaxing": "O₂, O at 0.9 Å, La₂Ga₂ at 1.2 Å, O at 1.6 Å (the cut goes through a plane of O₄, and leaves it partly filled, with O₂)", "on_the_relaxed_bare_face": "each element's outermost atom lies at a depth of 0.0 Å for O, 0.9 Å for La and 1.0 Å for Ga", "note": "The lattice lengths are the unstrained crystal's, and the bare levels the strained film's.", "hse06_gap_eV": 5.5, "r2scan_rvv10_gap_without_spin_orbit_coupling_eV": 4.46, "spin_orbit_coupling_included": true, "bare_ionisation_energy_eV": 7.49, "bare_electron_affinity_eV": 1.99}, "fit": "1 cell of LaGaO₃(001) on 1 of Si₃Ge(112), with [100] along [1-10], in 42.4 Å² and 122 atoms; the film is strained by −0.2% and −0.4% in the plane and +0.2% along its normal", "values": {"valence_offset_eV": -4.41, "conduction_offset_eV": 0.27, "work_of_separation_J_per_m2": 1.91, "shortest_distance_across_A": 1.75, "interface_dipole_eV": -2.15, "alignment": "straddling (type I), with the lower conduction edge in Si₃Ge and the higher valence edge in Si₃Ge"}, "standard_errors": {}, "definitions": {"valence_offset_eV": "The film's valence edge less the substrate's.", "conduction_offset_eV": "The film's conduction edge less the substrate's.", "work_of_separation_J_per_m2": "The energy to part the interface into two relaxed slabs, with the film still strained.", "shortest_distance_across_A": "The shortest distance between an atom of the substrate and one of the film.", "interface_dipole_eV": "How far joining raises the film's levels against the substrate's, from where a common vacuum level puts them."}, "search": ["the learned potential PET-MAD, with D3's dispersion, relaxed 48 placings of 2 pairs of endings, and has a work of separation of 2.08 J/m² for this one", "Si₃Ge ends, before relaxing and in one cell of its face, in Si₃Ge, Si₃Ge at 2.0 Å", "LaGaO₃ ends, before relaxing and in one cell of its face, in O₂, O at 0.9 Å, La₂Ga₂ at 1.2 Å, O at 1.6 Å (the cut goes through a plane of O₄, and leaves it partly filled, with O₂)", "Si₃Ge's indices are on its ordered cell's axes, and its (112) is the (110) face of its parent diamond structure", "the far face of Si₃Ge, away from the interface, is capped with hydrogen, which the count of atoms includes"], "other_endings": ["in the same DFT with LaGaO₃ ending in O₂, O at 1.1 Å, La₂Ga₂ at 1.5 Å, O at 1.9 Å (the cut goes through a plane of O₄, and leaves it partly filled, with O₂), which ranks 0.09 J/m² behind: valence offset −3.60 eV, conduction offset +1.08 eV, dipole −1.21 eV and work of separation 1.82 J/m², with a bare ionisation energy of 7.62 eV for LaGaO₃ and O–Si nearest across (its joined cell's furthest atom, of O, moved 0.90 Å; less sure, for states deep in a bare slab's gap)"], "bonding": "shortest distance across 1.75 Å (O–Si, the film's atom first); contacts within 1.17 times their covalent radii and 0.7 Å of both atoms' shortest: O–Si 4.7 per nm² at 1.75 Å, La–Ge 2.4 per nm² at 3.18 Å, La–Si 2.4 per nm² at 3.22 Å", "structure": {"cell_A": [[5.47, 0.0, 0.0], [0.0, 7.754, 0.0], [0.0, 0.0, 56.0]], "symbols": "Si Ge Si Si Si Ge Si Si Si Ge Si Si Si Ge Si Si Si Ge Si Si Si Ge Si Si Si Ge Si Si Si Ge Si Si Si Ge Si Si Si Ge Si Si Si Ge Si Si Si Ge Si Si H H H H O O O La Ga Ga La O O O O O O La Ga Ga La O O O O O O La Ga Ga La O O O O O O La Ga Ga La O O O O O O La Ga Ga La O O O O O O La Ga Ga La O O O O O O La Ga Ga La O O O", "substrate_atoms": 52, "positions_from_the_learned_potential_A": [[1.41, 3.8, 7.84], [2.72, 5.78, 7.86], [2.72, 1.87, 7.88], [1.35, 7.72, 7.88], [4.11, 1.85, 9.76], [0.01, 3.82, 9.77], [5.47, 7.69, 9.79], [4.1, 5.77, 9.8], [1.37, 7.66, 11.69], [2.73, 1.87, 11.71], [2.74, 5.75, 11.72], [1.37, 3.84, 11.74], [4.1, 5.72, 13.63], [0.0, 7.68, 13.65], [0.0, 3.8, 13.65], [4.1, 1.89, 13.67], [1.37, 3.79, 15.57], [2.74, 5.75, 15.59], [2.74, 1.88, 15.59], [1.37, 7.71, 15.61], [4.1, 1.86, 17.51], [0.0, 3.82, 17.53], [0.0, 7.7, 17.53], [4.1, 5.78, 17.55], [1.37, 7.69, 19.45], [2.74, 1.89, 19.47], [2.74, 5.77, 19.47], [1.37, 3.85, 19.49], [4.1, 5.76, 21.39], [0.0, 7.72, 21.41], [0.0, 3.84, 21.41], [4.1, 1.92, 21.42], [1.37, 3.83, 23.32], [2.74, 5.79, 23.34], [2.74, 1.91, 23.34], [1.37, 7.75, 23.36], [4.09, 1.88, 25.27], [0.0, 3.84, 25.28], [5.47, 7.72, 25.27], [4.1, 5.81, 25.31], [1.33, 7.7, 27.21], [2.72, 1.89, 27.22], [2.72, 5.79, 27.22], [1.37, 3.86, 27.25], [4.17, 5.75, 29.1], [0.15, 7.7, 29.27], [0.11, 3.85, 29.21], [4.2, 1.91, 29.11], [0.53, 3.8, 6.63], [3.62, 5.8, 6.62], [3.58, 1.84, 6.65], [0.48, 7.72, 6.66], [0.92, 5.82, 49.38], [0.92, 1.86, 49.38], [4.33, 3.84, 48.78], [1.9, 7.72, 48.45], [4.79, 1.97, 48.37], [4.79, 5.71, 48.37], [1.85, 3.85, 48.46], [4.48, 7.72, 48.31], [3.14, 5.64, 47.21], [3.14, 2.04, 47.21], [0.33, 5.49, 46.77], [0.32, 2.18, 46.77], [1.74, 7.72, 46.03], [4.46, 3.84, 45.66], [1.87, 1.89, 45.65], [1.87, 5.79, 45.65], [4.66, 7.72, 45.69], [1.98, 3.84, 45.31], [3.36, 6.08, 44.41], [3.36, 1.6, 44.41], [0.64, 6.05, 44.12], [0.64, 1.64, 44.12], [4.64, 3.84, 43.26], [1.97, 7.72, 42.91], [4.59, 1.9, 42.89], [4.59, 5.78, 42.89], [1.74, 3.84, 42.87], [4.54, 7.72, 42.52], [3.08, 5.51, 41.65], [3.07, 2.17, 41.65], [0.34, 5.52, 41.36], [0.34, 2.17, 41.36], [1.81, 7.72, 40.49], [4.48, 3.84, 40.15], [1.86, 1.9, 40.12], [1.85, 5.78, 40.12], [4.7, 7.72, 40.1], [1.9, 3.84, 39.75], [3.37, 6.04, 38.89], [3.37, 1.64, 38.89], [0.64, 6.05, 38.6], [0.64, 1.64, 38.6], [4.64, 3.84, 37.73], [1.97, 7.72, 37.38], [4.59, 1.9, 37.36], [4.59, 5.78, 37.36], [1.74, 3.84, 37.34], [4.54, 7.72, 36.99], [3.07, 5.55, 36.14], [3.07, 2.13, 36.14], [0.34, 5.6, 35.78], [0.34, 2.08, 35.78], [1.83, 7.72, 34.77], [4.48, 3.84, 34.69], [1.88, 1.92, 34.59], [1.88, 5.76, 34.59], [4.68, 7.72, 34.62], [1.86, 3.84, 34.34], [3.48, 5.87, 33.46], [3.48, 1.81, 33.46], [0.9, 5.87, 32.8], [0.9, 1.81, 32.8], [4.64, 3.84, 32.22], [2.14, 7.72, 31.81], [4.69, 1.9, 31.96], [4.69, 5.78, 31.96], [2.04, 3.84, 31.87], [4.58, 7.72, 32.02], [3.29, 5.7, 30.59], [3.31, 1.97, 30.59]], "relaxed_positions_A": [[1.41, 3.8, 7.84], [2.72, 5.78, 7.86], [2.72, 1.87, 7.88], [1.35, 7.72, 7.88], [4.11, 1.85, 9.76], [0.01, 3.82, 9.77], [5.47, 7.69, 9.79], [4.1, 5.77, 9.8], [1.37, 7.66, 11.69], [2.73, 1.87, 11.71], [2.74, 5.75, 11.72], [1.37, 3.84, 11.74], [4.1, 5.72, 13.63], [0.0, 7.68, 13.65], [0.0, 3.8, 13.65], [4.1, 1.89, 13.67], [1.37, 3.79, 15.57], [2.74, 5.75, 15.59], [2.74, 1.88, 15.59], [1.37, 7.71, 15.61], [4.1, 1.86, 17.51], [0.0, 3.82, 17.53], [0.0, 7.7, 17.53], [4.1, 5.78, 17.55], [1.37, 7.69, 19.45], [2.74, 1.89, 19.47], [2.74, 5.77, 19.47], [1.37, 3.85, 19.49], [4.1, 5.76, 21.39], [0.0, 7.72, 21.41], [0.0, 3.84, 21.41], [4.1, 1.92, 21.42], [1.37, 3.83, 23.32], [2.74, 5.79, 23.34], [2.74, 1.91, 23.34], [1.37, 7.75, 23.36], [4.1, 1.89, 25.27], [0.0, 3.84, 25.29], [5.47, 7.73, 25.27], [4.1, 5.8, 25.31], [1.34, 7.7, 27.2], [2.72, 1.9, 27.24], [2.71, 5.79, 27.22], [1.37, 3.87, 27.24], [4.15, 5.75, 29.09], [0.11, 7.7, 29.25], [0.12, 3.87, 29.23], [4.2, 1.94, 29.11], [0.53, 3.8, 6.63], [3.62, 5.8, 6.62], [3.58, 1.84, 6.65], [0.48, 7.72, 6.66], [0.95, 5.82, 49.36], [0.95, 1.86, 49.36], [4.36, 3.84, 48.75], [1.93, 7.72, 48.43], [4.82, 1.98, 48.35], [4.82, 5.71, 48.35], [1.88, 3.85, 48.43], [4.5, 7.72, 48.29], [3.17, 5.64, 47.19], [3.16, 2.04, 47.19], [0.36, 5.49, 46.75], [0.35, 2.19, 46.75], [1.77, 7.72, 46.01], [4.49, 3.84, 45.63], [1.9, 1.89, 45.63], [1.9, 5.79, 45.63], [4.69, 7.72, 45.66], [2.01, 3.84, 45.29], [3.39, 6.08, 44.39], [3.39, 1.6, 44.39], [0.66, 6.05, 44.1], [0.66, 1.64, 44.09], [4.67, 3.84, 43.23], [2.0, 7.72, 42.88], [4.62, 1.9, 42.86], [4.62, 5.78, 42.86], [1.77, 3.84, 42.84], [4.57, 7.72, 42.49], [3.1, 5.52, 41.63], [3.1, 2.17, 41.63], [0.37, 5.52, 41.33], [0.37, 2.17, 41.33], [1.84, 7.72, 40.47], [4.51, 3.84, 40.12], [1.88, 1.9, 40.1], [1.88, 5.78, 40.1], [4.73, 7.72, 40.08], [1.93, 3.84, 39.73], [3.4, 6.05, 38.87], [3.4, 1.64, 38.87], [0.66, 6.05, 38.57], [0.66, 1.64, 38.57], [4.67, 3.84, 37.71], [2.0, 7.72, 37.36], [4.62, 1.9, 37.34], [4.62, 5.78, 37.34], [1.77, 3.84, 37.32], [4.57, 7.72, 36.97], [3.08, 5.53, 36.16], [3.08, 2.16, 36.16], [0.37, 5.58, 35.78], [0.36, 2.1, 35.78], [1.86, 7.72, 34.84], [4.52, 3.84, 34.66], [1.92, 1.92, 34.58], [1.92, 5.77, 34.58], [4.75, 7.71, 34.55], [1.88, 3.84, 34.31], [3.52, 5.87, 33.48], [3.53, 1.81, 33.49], [0.91, 5.92, 32.83], [0.91, 1.76, 32.82], [4.7, 3.84, 32.23], [2.13, 7.72, 31.7], [4.69, 1.9, 31.96], [4.7, 5.78, 31.94], [2.03, 3.85, 31.83], [4.56, 7.72, 32.0], [3.28, 5.7, 30.61], [3.3, 1.99, 30.61]], "largest_force_eV_per_A": 0.033}, "notes_on_the_results": {"warnings": ["Alone, the slab of Si₃Ge has states deep in its gap, as a face that isn't fully reconstructed does. Its bare levels, the dipole and the work may therefore be far from a real surface's, and so may the line-up where the crystals hardly bond.", "The slab of LaGaO₃ carries a field, by which its levels are put 0.17 eV lower at the interface than in its middle. The values are less sure for that.", "LaGaO₃'s bare levels, and so the dipole, are those of its partly filled plane, and may be far from a real surface's. So may the line-up, where the crystals hardly bond."]}, "run_times": ["structure search with the learned potential PET-MAD and D3 (122 atoms): 534 s on 16 vCPUs (AMD EPYC).", "r²SCAN+rVV10 potentials and edges of a bulk crystal in our DFT code, 2 runs (4 to 20 atoms): 4 to 6 s each on 16 vCPUs (AMD EPYC).", "HSE06 band edges of a bulk crystal in our DFT code (4 atoms): 7 s on 16 vCPUs (AMD EPYC).", "HSE06 band edges of a bulk crystal in our DFT code (20 atoms): 12 s on 60 vCPUs (AMD EPYC).", "r²SCAN+rVV10 relaxation of a slab in our DFT code, 5 runs (52 to 122 atoms): 63 to 487 s each on 16 vCPUs (Intel Xeon).", "r²SCAN+rVV10 single point of a slab in our DFT code, 5 runs (52 to 122 atoms): 30 to 142 s each on 16 vCPUs (Intel Xeon)."]}